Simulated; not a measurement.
{"formula": "Sr6Sc2Al4O15", "space_group": "C2", "property": "lattice thermal conductivity", "of": {"temperature_K": 300}, "method": {"name": "the phonons' Boltzmann equation with three-phonon, four-phonon and isotope scattering, and wave-like tunnelling between branches, on forces from r²SCAN", "program": "The DFT code, phono3py 4.13 and FourPhonon 1.3, with our own scripts for the force constants", "known_error": "In our test of r²SCAN near 300 K on 44 crystals that are bonded in three dimensions, it lay typically 13% above single crystals' measured values and 50% above polycrystals', and one in ten was off by a factor of 2."}, "notes": ["The crystal is taken as perfectly ordered, and any mixing of its elements on one kind of site, as in a solid solution, would usually lower the conductivity, and greatly if their masses differ widely.", "The conductivity is a mean over directions, for the perfect lattice as it is at 0 K, whether or not that survives to this temperature.", "The force constants were fitted to the forces in 142 randomly displaced supercells, with Born charges found by perturbation theory with r²SCAN.", "The strongest bonds set the cubic forces' share, which says little of a loosely held atom.", "The carriers' medians are weighted by the heat that each mode carries, and that of the free path needn't be the product of the other two. These medians follow whichever modes still carry the heat, so more scattering can raise them.", "Branches are counted from the lowest at each wavevector.", "The phonons' mesh has 210 wavevectors, and a listed mode's share of the heat is that of all its equivalent wavevectors together. The modes nearest Γ also stand for the longer waves that the mesh misses, so their shares, and those of the lowest frequencies, depend on the mesh.", "Tunnelling between branches is in the conductivity, and is left out of the shares of the heat and of the medians.", "An element's sites are numbered in the order in which the structure lists them.", "Wavevectors q are in the reciprocal axes of the conventional cell.", "The remaining notes are on the crystal's structure and ground state.", "The gap in r²SCAN is typically 20 to 30% too narrow, by our tests."], "values": {"conductivity_W_per_m_K": 2.1, "conductivity_by_axis_W_per_m_K": {"a": 2.0, "b": 2.3, "c": 2.0}, "principal_conductivities_W_per_m_K": [1.9, 2.0, 2.3], "isotopically_pure_conductivity_W_per_m_K": 2.1, "conductivity_in_100_nm_grains_W_per_m_K": 1.7, "conductivity_by_axis_within_one_100_nm_grain_W_per_m_K": {"a": 1.5, "b": 1.9, "c": 1.7}, "frequency_below_which_heat_is_carried_in_100_nm_grains_cm-1": {"50%": 58, "90%": 351}, "percent_of_heat_by_the_lowest_three_branches_in_100_nm_grains": 61, "lattice_thermal_diffusivity_mm2_per_s": 0.89, "isochoric_heat_capacity_MJ_per_m3_K": 2.35, "heat_carriers": {"median_free_path_nm": 27, "median_speed_km_per_s": 3.3, "median_lifetime_ps": 6.3, "percent_of_heat_capacity_that_carries_half_the_heat": 0.29}, "frequency_below_which_heat_is_carried_cm-1": {"50%": 48, "90%": 313}, "percent_of_heat_by_frequency_cm-1": {"0 to 50": 50, "50 to 100": 24, "100 to 150": 4, "150 to 200": 3, "200 to 250": 4, "250 to 300": 3, "300 to 350": 4, "350 to 400": 2, "400 to 450": 2, "over 450": 4}, "percent_of_heat_by_branch": {"1": 28, "2": 30, "3": 13, "4": 1, "5": 1, "6": 1, "7 to 81": 26}, "modes_that_carry_the_most_heat": [{"branch": 2, "at": "q = (1/3, 0, 0)", "equivalent_wavevectors": 2, "frequency_cm-1": 27, "speed_km_per_s": 4.0, "lifetime_ps": 34, "percent_of_heat": 5.5}, {"branch": 1, "at": "q = (0, 1/7, 0)", "equivalent_wavevectors": 2, "frequency_cm-1": 31, "speed_km_per_s": 3.5, "lifetime_ps": 26, "percent_of_heat": 5.0}, {"branch": 1, "at": "q = (1/3, 0, 0)", "equivalent_wavevectors": 2, "frequency_cm-1": 23, "speed_km_per_s": 3.5, "lifetime_ps": 39, "percent_of_heat": 5.0}, {"branch": 3, "at": "q = (1/3, 0, 0)", "equivalent_wavevectors": 2, "frequency_cm-1": 42, "speed_km_per_s": 6.3, "lifetime_ps": 12, "percent_of_heat": 4.9}, {"branch": 2, "at": "q = (0, 1/7, 0)", "equivalent_wavevectors": 2, "frequency_cm-1": 34, "speed_km_per_s": 3.8, "lifetime_ps": 18, "percent_of_heat": 4.0}, {"branch": 2, "at": "q = (1/3, 1/7, 0)", "equivalent_wavevectors": 4, "frequency_cm-1": 43, "speed_km_per_s": 3.7, "lifetime_ps": 11, "percent_of_heat": 3.7}, {"branch": 1, "at": "q = (0, 0, 1/5)", "equivalent_wavevectors": 2, "frequency_cm-1": 35, "speed_km_per_s": 3.6, "lifetime_ps": 16, "percent_of_heat": 3.3}, {"branch": 3, "at": "q = (0, 0, 1/5)", "equivalent_wavevectors": 2, "frequency_cm-1": 58, "speed_km_per_s": 5.9, "lifetime_ps": 5.6, "percent_of_heat": 3.2}], "heat_capacity_weighted_anharmonic_linewidth_percent_of_frequency": 3.5, "cubic_forces_at_classical_thermal_displacements_percent_of_harmonic": 14, "four_phonon_percent_of_heat_carrying_phonons_scattering": 13, "tunnelling_percent_of_conductivity": 32}, "structure": {"cell": {"a": 17.215, "b": 5.626, "c": 7.559, "beta": 91.33}, "sites": [["Sr", "2a", 0, 0, 0], ["Sr", "2b", 0, 0.9401, 0.5], ["Sr", "4c", 0.1621, 0.5464, 0.9722], ["Sr", "4c", 0.1736, 0.5268, 0.4983], ["Sc", "4c", 0.1583, 0.0263, 0.2489], ["Al", "4c", 0.0153, 0.5007, 0.2283], ["Al", "4c", 0.1923, 0.0352, 0.7552], ["O", "2a", 0, 0.4846, 0], ["O", "4c", 0.0549, 0.2225, 0.2779], ["O", "4c", 0.0707, 0.6064, 0.6894], ["O", "4c", 0.0874, 0.7222, 0.2537], ["O", "4c", 0.1401, 0.03, 0.9535], ["O", "4c", 0.1616, 0.0296, 0.5303], ["O", "4c", 0.2383, 0.3012, 0.2278], ["O", "4c", 0.2472, 0.3006, 0.7664]], "relaxed_in": "r²SCAN", "starting_structure": "a guess, made by putting other elements into another crystal's structure, and relaxing or resizing it with learned potentials"}, "ground_state": {"method": "r²SCAN", "program": "dft", "energy_above_hull_meV_per_atom": 0, "magnetic_order": "none"}, "notes_on_the_results": {"notes": ["The direction of the lowest principal value lies 43° from c.", "The conductivity would be 12% higher without four-phonon scattering, and unchanged in the relaxation-time approximation.", "Our own correction for the longest sound waves, which phono3py's mesh samples poorly, gives 14% of the conductivity.", "The grains' walls are taken to scatter every phonon. The conductivity in grains includes 0.67 W/(m K) of tunnelling, which was calculated again with the walls' scattering added to the modes' widths. The values by axis within one grain include tunnelling.", "Tunnelling isn't calculated again for the mean values without four-phonon scattering and with one isotope of each element, but is held at 0.67 W/(m K).", "By the fitted force constants, the lowest optical mode at Γ is 74 cm⁻¹, with 90% of its kinetic energy on Sr (67% on Sr4 and 18% on Sr1); and the lowest mode of the waves that double the cell, at the zone-boundary point q = (1, 0, 0), is 52 cm⁻¹, moving the atoms mostly along b, with 78% of its kinetic energy on Sr (49% on Sr4 and 19% on Sr3). A mode can be low because its atoms are heavy, so these shares needn't show which atom is held most loosely.", "A separate calculation of its harmonic spectrum, by frozen waves, found no imaginary mode at its own wavevectors."]}, "run_times": {"this_property": ["Drawing of randomly displaced supercells: 3 s on 4 vCPUs (AMD EPYC).", "r²SCAN single point, 138 runs: from 8 s (81 atoms, 3 k-points) to 74 s (135 atoms, 6 k-points) on 16 vCPUs, summing to 55 min.", "r²SCAN single point, 8 runs (81 atoms, 2 k-points): 29 to 40 s each on 4 vCPUs (Intel Xeon), summing to 4.7 min.", "r²SCAN DFPT permittivity and Born charges with their ground state (27 atoms, 24 k-points, further k-points of its own for the field's response): 16 s on 16 vCPUs (AMD EPYC).", "phono3py and FourPhonon, phonon Boltzmann transport with three-phonon scattering and randomly sampled four-phonon processes, after a fit of force constants to given forces (27 atoms, 210 three-phonon q-points): 21 min on 16 vCPUs (Intel Xeon).", "Together these used 21 vCPU-hours."]}}